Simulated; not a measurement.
{"property": "nucleation of a metal on a surface: a small cluster, flat against heaped", "metal": "Sb", "atoms": 5, "substrate": "bare wurtzite ZnO(10-10)", "series": ["Sb clusters on bare wurtzite ZnO(10-10), by the number of atoms", "Clusters of 5 atoms on bare wurtzite ZnO(10-10), by the metal", "Clusters of 5 Sb atoms, by the substrate"], "slab": "The slab was cut from the bulk crystal, with 4 bilayers, of which the lowest 2 are held. Its back is bare and relaxed. Its cell has 128 atoms.", "method": "Plane-wave PAW DFT, with a dipole correction, a 2×2 k-mesh shifted off Γ and 0.03 eV of Gaussian smearing, from which the energies are extrapolated to none. r²SCAN+rVV10 (cutoff 570 eV) chose the structures. PBEsol (510 eV) and rev-vdW-DF2 (510 eV) relaxed those again wherever they give a value, with no wider search. All are on r²SCAN+rVV10's lattice. In the DFT code each final energy had a search for lower electronic states with collinear spins, which doesn't try every magnetic order. There is no spin–orbit, zero-point or thermal term, and no vibrations were calculated. The free atom is in each method's lowest state, which needn't be the real atom's.", "search": "The learned potentials PET-MAD-S v1.6.0 and PET-OMat-S v1.0.0 (with D3) and a third one relaxed 470 random, grown and altered starts, and any that split or came within 4.3 Å of its periodic image was dropped. r²SCAN+rVV10 at 450 eV on a 1×1 k-mesh shifted off Γ began to relax 20 of their low structures, and went on with 7, of which 3 had the full settings. A potential also chose some of the relaxations' steps, but every structure here ends on DFT's own forces (at most 0.06 eV/Å, or 0.08 in the other relaxed methods).", "definitions": "A cluster is heaped if an atom sits on top of others, or stands over 1.2 Å above one and clearly further from the slab, so an upright one counts. Any other is called flat, and can be tilted, puckered or even three-dimensional. Either may be a saddle. One under which a bond of the slab has parted counts apart, as reacted. Reactions, alloying and defects weren't searched for. But for their difference, the energies are of the lower of flat and heaped, and a positive binding is a gain.", "known_errors": "This method missed our own marks against measurements. In r²SCAN+rVV10, dimers' binding on metals had a median error of 47% (0.09 eV; always guessing the measured median gives 34%), too strong in 6 of 14, with the right sign in 10 of 11 changes over 0.1 eV. Lone atoms' binding, nearly all on metals, had a median error of 26% (0.53 eV; always guessing the measured median gives 15%), too strong in 21 of 26, with the right sign in 48 of 62 changes over 0.1 eV. Whether the flat cluster of six is the lower gave the observed wetting in 50 of 59 pairs, and wrongly said 'wets' in 9 and 'does not wet' in 0, while guessing that metals alone are wetted gets 50. No nitride, silica or passivated face was among these. A search of twice the effort from another seed, on 25 random pairs of this sort, ended over 0.1 eV lower for 8 of 129 structures and as much higher for 1 (by at most 1.2 eV, or 11% of that one's binding against free atoms). It found 6 forms that the first hadn't, and missed 3. With a denser mesh (and a metal one layer thicker) or a wider sheet, the binding per atom of 12 clusters of four against free atoms moved by at most 0.09 eV (2%). Heaped less flat moved by at most 0.11 eV (10% of its mean size), but for one case whose new search missed the lowest heap, by 2.0 eV.", "note": "Its flat form's atoms differ in height by 0.9 Å, so that form isn't a level layer.", "energies_eV": {"heaped less flat, for the whole cluster (positive if flat is lower)": {"r²SCAN+rVV10": -0.04, "PBEsol": -0.01, "rev-vdW-DF2": -0.05}, "binding per atom, against lone adatoms": {"r²SCAN+rVV10": 0.91, "PBEsol": 1.05, "rev-vdW-DF2": 0.89}, "binding of the last atom, against a lone adatom": {"r²SCAN+rVV10": 0.66, "PBEsol": 0.79, "rev-vdW-DF2": 0.6}, "binding per atom, against free atoms": {"r²SCAN+rVV10": 2.71, "PBEsol": 2.9, "rev-vdW-DF2": 2.81}, "binding against two clusters, of 3 and 2 atoms": {"r²SCAN+rVV10": 0.49, "PBEsol": 0.45, "rev-vdW-DF2": 0.3}}, "agreement_on_the_sign": {"heaped less flat, for the whole cluster (positive if flat is lower)": "too close to tell, as a value is within 0.05 eV of zero", "binding per atom, against lone adatoms": "all 3 methods agree"}, "structures_in_r²SCAN+rVV10": {"surface_cell_ang": [[12.9, 0.0], [0.0, 10.39]], "flat": {"shape": "three-dimensional", "raised_atoms": 0, "distances_between_neighbours_ang": [2.76, 2.76, 2.82, 2.84, 2.85], "each_atom's_nearest_in_the_slab_ang": ["O 2.11", "O 2.09", "Zn 2.70", "Zn 2.79", "Zn 2.73"], "heights_over_the_clean_slab's_highest_atom_but_H_ang": [2.03, 1.89, 2.8, 2.5, 2.64], "largest_move_of_a_slab_atom_but_H_ang": 0.5, "bader_charge_e": 0.67, "atoms'_Hirshfeld_moments_muB": [0.0, 0.0, 0.2, 0.0, 0.4], "moment_of_the_cell_muB": 1.0, "highest_filled_and_lowest_empty_level_on_the_mesh_from_the_vacuum_eV": [-5.37, -4.74], "binding_within_the_cluster_lifted_off_and_frozen_eV": 9.26, "binding_of_that_frozen_cluster_to_the_slab_eV": 4.27, "distance_to_its_periodic_image_ang": 5.9, "atoms_from_its_middle_ang": ["Sb 2.22 0.41 -0.35", "Sb -1.97 0.97 -0.48", "Sb -1.68 -1.71 0.43", "Sb 0.38 2.42 0.13", "Sb 1.05 -2.10 0.27"], "nearest_slab_atoms_ang": ["O -1.62 0.15 -2.37", "O 1.67 0.00 -2.34", "Zn -1.62 -1.92 -2.26", "Zn 1.56 -2.04 -2.41", "Zn 1.47 3.37 -2.26", "Zn -3.30 0.70 -3.33", "Zn 3.27 0.72 -3.32", "Zn -1.59 3.42 -2.58", "O 4.81 0.06 -2.40"]}, "heaped": {"shape": "three-dimensional", "raised_atoms": 1, "distances_between_neighbours_ang": [2.76, 2.8, 2.8, 2.88, 2.91], "each_atom's_nearest_in_the_slab_ang": ["O 2.06", "O 3.66", "Zn 2.60", "O 2.05", "Zn 2.64"], "heights_over_the_clean_slab's_highest_atom_but_H_ang": [1.94, 3.39, 2.62, 1.73, 2.79], "largest_move_of_a_slab_atom_but_H_ang": 0.61, "bader_charge_e": 0.78, "atoms'_Hirshfeld_moments_muB": [0.0, 0.7, 0.1, 0.0, 0.1], "moment_of_the_cell_muB": 1.0, "highest_filled_and_lowest_empty_level_on_the_mesh_from_the_vacuum_eV": [-5.09, -4.25], "binding_within_the_cluster_lifted_off_and_frozen_eV": 9.05, "binding_of_that_frozen_cluster_to_the_slab_eV": 4.52, "distance_to_its_periodic_image_ang": 6.5, "atoms_from_its_middle_ang": ["Sb 2.01 1.34 -0.55", "Sb -2.26 0.16 0.90", "Sb -0.84 -2.08 0.12", "Sb -0.84 1.91 -0.76", "Sb 1.93 -1.33 0.30"], "nearest_slab_atoms_ang": ["O -1.00 0.79 -2.48", "O 2.13 0.78 -2.53", "Zn -1.03 -1.28 -2.35", "Zn 2.15 -1.37 -2.33", "Zn -1.06 4.01 -2.51", "Zn 0.57 1.34 -3.57", "Zn -2.72 1.37 -3.41", "O 0.56 3.30 -3.47", "Zn 3.83 1.37 -3.40"]}}, "lone_adatom": {"binding_against_the_free_atom_eV": {"r²SCAN+rVV10": 1.81, "PBEsol": 1.85, "rev-vdW-DF2": 1.92}, "in_r²SCAN+rVV10": {"each_atom's_nearest_in_the_slab_ang": ["O 2.11"], "heights_over_the_clean_slab's_highest_atom_but_H_ang": [1.84], "largest_move_of_a_slab_atom_but_H_ang": 0.61, "bader_charge_e": 0.36, "atoms'_Hirshfeld_moments_muB": [0.8], "moment_of_the_cell_muB": 1.0, "highest_filled_and_lowest_empty_level_on_the_mesh_from_the_vacuum_eV": [-5.28, -4.12]}}, "free_atom's_unpaired_electrons": {"r²SCAN+rVV10": 3.0, "PBEsol": 3.0, "rev-vdW-DF2": 3.0, "HSE06+D3(BJ)": 3.0}, "clean_slab_in_r²SCAN+rVV10": {"band_edges_from_the_vacuum_on_a_2x2_mesh_through_Gamma_eV": [-5.91, -4.65]}, "other_runs": "Those of the lone adatom, the clean slab and the other references are in this pair's record of two atoms, and each smaller cluster's in its own.", "run_times": ["relaxations with a learned potential, and not DFT, 5 runs (133 atoms): 1 to 23 s each on one shared H100.", "search for a cluster's structures on the learned potential PET-MAD-S v1.6.0 (133 atoms): 682 s on 8 vCPUs (AMD EPYC).", "search for a cluster's structures on the learned potential PET-OMat-S v1.0.0 (133 atoms): 586 s on 8 vCPUs (Intel Xeon).", "r²SCAN+rVV10 points of a first look at a cluster, in the DFT code, 7 runs (133 atoms): 137 to 412 s each on 8 vCPUs (AMD EPYC, Intel Xeon).", "r²SCAN+rVV10 points of a first look at a cluster (first steps chosen on PET-MAD-S v1.6.0, corrected to them), in the DFT code, 7 runs (133 atoms): 182 to 985 s each on 8 vCPUs (AMD EPYC, Intel Xeon).", "r²SCAN+rVV10 points of a first look at a cluster (first steps chosen on PET-OMat-S v1.0.0, corrected to them), in the DFT code, 6 runs (133 atoms): 152 to 1,112 s each on 8 vCPUs (AMD EPYC, Intel Xeon).", "r²SCAN+rVV10 points that relax a cluster (first steps chosen on PET-MAD-S v1.6.0, corrected to them), in the DFT code, 2 runs (133 atoms): 190 to 704 s each on 8 vCPUs (AMD EPYC, Intel Xeon).", "r²SCAN+rVV10 points that relax a cluster, in the DFT code, 3 runs (133 atoms): 149 to 176 s each on 8 vCPUs (Intel Xeon).", "r²SCAN+rVV10 points that relax a cluster (first steps chosen on PET-OMat-S v1.0.0, corrected to them), in the DFT code (133 atoms): 245 s on 8 vCPUs (AMD EPYC).", "r²SCAN+rVV10 points that relax a cluster, with the search for lower states, in the DFT code, 2 runs (133 atoms): 326 to 384 s each on 16 vCPUs (AMD EPYC).", "r²SCAN+rVV10 points that relax a cluster, with the search for lower states (first steps chosen on PET-MAD-S v1.6.0, corrected to them), in the DFT code (133 atoms): 1,226 s on 16 vCPUs (AMD EPYC).", "PBEsol points that relax a cluster, with the search for lower states, in the DFT code (133 atoms): 240 s on 16 vCPUs (AMD EPYC).", "rev-vdW-DF2 points that relax a cluster, with the search for lower states, in the DFT code (133 atoms): 288 s on 16 vCPUs (AMD EPYC).", "r²SCAN+rVV10 single points of a cluster lifted off its slab, with the search for lower states, in the DFT code, 2 runs (5 atoms): 185 to 282 s each on 8 vCPUs (AMD EPYC 9755, Intel Xeon).", "PBEsol points that relax a cluster, with the search for lower states (first steps chosen on PET-MAD-S v1.6.0, corrected to them), in the DFT code (133 atoms): 245 s on 16 vCPUs (AMD EPYC).", "rev-vdW-DF2 points that relax a cluster, with the search for lower states (first steps chosen on PET-MAD-S v1.6.0, corrected to them), in the DFT code (133 atoms): 628 s on 16 vCPUs (Intel Xeon)."]}